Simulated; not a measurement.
{"subject": "a clean grain boundary", "material": "CuAl2 (θ phase)", "boundary": "(213) twin boundary", "method": "Plane-wave PAW DFT in our DFT code, at 0 K, without vibrations or spin–orbit coupling. The cell is a periodic bicrystal of 108 atoms, with two equivalent boundaries about 12 Å apart. r²SCAN relaxed its atoms (to 0.01 eV/Å, from a shaken start in place of the program's test for saddles) and its third vector, with the other two held at r²SCAN's bulk lattice. The boundary's energy is the bicrystal's excess over the perfect crystal, on the same k-points in the plane. The work of separation is the energy to part one boundary into two faces in the same repeat, so it has no plastic work and no larger reconstruction. The faces are as the cut leaves them, and may keep part of the boundary. r²SCAN relaxed the faces on a coarser mesh, and their energy is on the bicrystal's. The values in PBEsol and RPBE are single points on r²SCAN's structures, scaled evenly to each method's own bulk volume. The bicrystal's mesh has 54 k-points, a Gaussian smearing of 0.15 eV is extrapolated to none, and the smooth cutoff's middle is 450 eV in r²SCAN, 450 eV in PBEsol and 450 eV in RPBE. The search for lower electronic states was on for these energies.", "search": "Potentials only proposed the structures. 3,514 trials, many with annealing, varied the grains' slide and the boundary's number of atoms, in repeats of up to 2 coincidence cells, at the crystal's own composition. Most ran on the learned potential NEP89, and the learned potential PET-MAD ranked the best. The first two searches, which were independent, ended on the same energy. r²SCAN relaxed 5 candidates, and this is the lowest that ended soundly, or the simplest within 0.003 J/m² plus 0.7% of it. The cut is the weakest that the potential found among 111 flat and wavy ones, with the two weakest compared in r²SCAN.", "lab_check": "Our energies of conducting compounds' boundaries have no lab check, as we found no usable measurement.", "our_tests": "These are of samples from all our crystals. Of 62 boundaries searched again, about three times as long and from other seeds, 4 fell by 3 to 5% in energy and no other by over 1%. In 30, grains 1.7 times as thick changed the energy by 1.3% on average (at most 6.5%), and the excess volume by 0.03 Å (10% of its mean). Relaxing 13 again, with no symmetry and the program's own tolerances and test for saddles, left 12 within 0.5%, while one grain of the other transformed. On six, VASP's r²SCAN was within 3% of our DFT code's in the work of separation, and in the energy within 4%, or 0.003 J/m² for a twin of 0.02.", "doubts": ["Its work of separation is an upper bound, as a larger repeat or a further search may find a weaker cut.", "Some of these results are doubtful; see the notes after them."], "geometry": {"relation": "The upper grain is the lower one turned by 180° about the boundary's normal.", "disorientation_deg": 62, "lower_grain's_directions": {"x": "[11-1]"}, "r²SCAN_lattice_constants_A": [6.001, 6.001, 4.8], "in_series": ["twins by 180° about the boundary's normal"]}, "boundary_energy_J_m2": {"r²SCAN": 0.355, "PBEsol": 0.366, "RPBE": 0.312}, "work_of_separation_J_m2": {"r²SCAN": 2.24, "PBEsol": 2.42, "RPBE": 1.79}, "agreement": "The methods agree on the sign of the boundary's energy, and span 15% of r²SCAN's value. The methods agree on the sign of the work of separation, and span 28% of r²SCAN's value.", "r²SCAN_form": {"about": "A bond joins unlike atoms within 3.2 Å, so any between like atoms go uncounted. An atom is disturbed if its nearest shells, of twelve or more atoms, lie, as a root mean square, over a tenth of the shortest bond from their places in either grain. A hole's radius is the distance from its middle to the nearest nucleus. Counts are for one boundary.", "excess_volume_A3_per_A2": 0.09, "repeat_in_coincidence_cells": 1, "repeat's_area_A2": 62.9, "the_boundary's_plane_is": "a mirror", "disturbed_atoms_per_nm2": 28.6, "net_bonds_missing_per_nm2": 3.2, "bonds_cut_in_separation_per_nm2": 20.7, "shortest_distances_A": {"bicrystal": {"Al–Al": 2.67, "Al–Cu": 2.44, "Cu–Cu": 2.33}, "bulk": {"Al–Al": 2.7, "Al–Cu": 2.56, "Cu–Cu": 2.4}}, "roomiest_hole's_radius_A": {"bicrystal": 2.19, "bulk": 1.85}}, "r²SCAN_sites": {"about": "The 12 most disturbed of the boundary's unlike sites, and then the bulk's.", "columns": ["element", "height_over_the_boundary_A", "in_each_repeat", "bonds", "shortest_bond_A", "mean_bond_A", "voronoi_volume_A3", "bader_charge_e"], "rows": [["Cu", 0.0, 1, 7, 2.44, 2.52, 12.3, -2.16], ["Al", 0.0, 1, 3, 2.56, 2.57, 16.2, 0.53], ["Al", 0.0, 1, 5, 2.61, 2.65, 16.6, 1.07], ["Cu", 0.0, 1, 9, 2.57, 2.66, 13.4, -1.56], ["Al", 0.0, 1, 4, 2.5, 2.57, 15.0, 1.01], ["Al", 1.4, 2, 3, 2.46, 2.51, 16.3, 0.78], ["Cu", 1.17, 2, 7, 2.48, 2.56, 12.8, -1.74], ["Al", 0.0, 1, 4, 2.57, 2.59, 16.3, 1.03], ["Al", 1.36, 2, 4, 2.49, 2.59, 15.7, 1.08], ["Al", 1.88, 2, 4, 2.44, 2.5, 15.4, 1.18], ["Cu", 1.94, 2, 8, 2.5, 2.57, 12.1, -1.97], ["Al", 1.4, 2, 4, 2.45, 2.58, 15.6, 1.04], ["Cu", "bulk", null, 8, 2.56, 2.56, 12.1, -2.11], ["Al", "bulk", null, 4, 2.56, 2.56, 15.6, 1.06]]}, "r²SCAN_other_forms": [{"repeat_in_coincidence_cells": 1, "boundary_energy_J_m2": 0.374, "excess_volume_A3_per_A2": 0.08}, {"repeat_in_coincidence_cells": 1, "boundary_energy_J_m2": 0.383, "excess_volume_A3_per_A2": 0.05}], "r²SCAN_structure": {"about": "The relaxed bicrystal, in Cartesian Å. One boundary lies at z = 12.46, and the other at about 0.", "cell": [[4.875, 0.0, 0.0], [-1.181, 12.901, 0.0], [0.0, 0.0, 24.911]], "atoms": ["Al 2.99 4.13 0.00", "Al 1.78 1.00 0.00", "Al 3.73 9.69 0.00", "Al 2.93 6.80 0.00", "Cu 0.57 3.29 0.00", "Cu 0.57 7.63 0.00", "Cu -0.59 11.95 1.17", "Al 4.15 1.30 1.36", "Al 1.79 11.28 1.40", "Al 0.58 5.62 1.40", "Al 1.74 8.65 1.88", "Cu -0.69 7.92 1.94", "Cu 4.21 3.64 2.24", "Al 1.78 2.96 2.31", "Al 2.94 5.88 2.74", "Al -0.58 10.21 2.95", "Al 1.77 0.34 3.03", "Cu 3.05 12.43 3.17", "Cu 3.01 8.21 3.97", "Al 0.56 7.42 4.11", "Al 4.31 1.85 4.13", "Al 0.60 4.72 4.22", "Al 1.78 10.42 4.26", "Cu 3.04 3.99 4.37", "Cu 1.86 12.75 5.21", "Al -0.58 11.97 5.33", "Al 1.78 2.03 5.43", "Al 3.12 6.31 5.56", "Al -0.61 9.32 5.90", "Cu 1.83 8.56 6.01", "Cu 1.86 4.34 6.44", "Al 4.30 3.59 6.56", "Al 0.58 6.59 6.90", "Al 1.91 10.87 7.02", "Al 4.28 0.93 7.12", "Cu 1.84 0.15 7.25", "Cu 0.65 8.91 8.09", "Al 1.91 2.48 8.20", "Al 3.09 8.18 8.24", "Al -0.62 11.05 8.32", "Al 3.13 5.49 8.35", "Cu 0.68 4.69 8.49", "Cu 0.64 0.47 9.28", "Al 1.93 12.56 9.43", "Al 4.28 2.70 9.51", "Al 0.76 7.02 9.72", "Al 1.91 9.94 10.14", "Cu -0.52 9.26 10.22", "Cu 4.38 4.98 10.52", "Al 1.95 4.25 10.58", "Al 3.12 7.28 11.05", "Al 1.90 1.62 11.06", "Al -0.46 11.60 11.10", "Cu 4.28 0.95 11.29", "Al -0.03 3.21 12.46", "Al 0.76 6.10 12.46", "Cu 3.12 9.61 12.46", "Cu 3.12 5.27 12.46", "Al 0.70 8.77 12.46", "Al 1.91 11.90 12.46", "Cu 4.28 0.95 13.63", "Al -0.46 11.60 13.82", "Al 1.90 1.62 13.85", "Al 3.12 7.28 13.86", "Al 1.95 4.25 14.33", "Cu 4.38 4.98 14.39", "Cu -0.52 9.26 14.69", "Al 1.91 9.94 14.77", "Al 0.76 7.02 15.19", "Al 4.28 2.70 15.40", "Al 1.93 12.56 15.48", "Cu 0.64 0.47 15.63", "Cu 0.68 4.69 16.42", "Al 3.13 5.49 16.56", "Al -0.62 11.05 16.59", "Al 3.09 8.18 16.67", "Al 1.91 2.48 16.71", "Cu 0.65 8.91 16.82", "Cu 1.84 0.15 17.67", "Al 4.28 0.93 17.79", "Al 1.91 10.87 17.89", "Al 0.58 6.59 18.02", "Al 4.30 3.59 18.35", "Cu 1.86 4.34 18.47", "Cu 1.83 8.56 18.90", "Al -0.61 9.32 19.02", "Al 3.12 6.31 19.35", "Al 1.78 2.03 19.48", "Al -0.58 11.97 19.58", "Cu 1.86 12.75 19.70", "Cu 3.04 3.99 20.54", "Al 1.78 10.42 20.65", "Al 0.60 4.72 20.69", "Al 4.31 1.85 20.78", "Al 0.56 7.42 20.80", "Cu 3.01 8.21 20.94", "Cu 3.05 12.43 21.74", "Al 1.77 0.34 21.88", "Al -0.58 10.21 21.96", "Al 2.94 5.88 22.17", "Al 1.78 2.96 22.60", "Cu 4.21 3.64 22.67", "Cu -0.69 7.92 22.97", "Al 1.74 8.65 23.03", "Al 0.58 5.62 23.51", "Al 1.79 11.28 23.52", "Al 4.15 1.30 23.55", "Cu -0.59 11.95 23.74"]}, "notes_on_the_results": {"doubts": ["These k-points put a normal stress of 0.2 GPa on the perfect crystal, so the excess volume may be a few hundredths of an Å off.", "The grains are distorted even in their middles (an atom's neighbours lie up to 0.14 Å from their places), so the two boundaries interact. ", "Its other forms may differ from it only in their grains' thickness."]}, "run_times": ["search for the boundary's low forms, on the learned potential NEP89 (in LAMMPS) and the learned potential PET-MAD, 4 runs: 1,229 to 1,656 s each on 16 vCPUs (AMD EPYC).", "r²SCAN relaxation of the bulk, in our DFT code (6 atoms): 121 s on 16 vCPUs (AMD EPYC).", "r²SCAN relaxation of one form of the boundary, with single points of it and of the perfect crystal, in our DFT code, 4 runs (108 atoms): 225 to 307 s each on 16 vCPUs (AMD EPYC).", "r²SCAN relaxation of one form of the boundary, with single points of it and of the perfect crystal, in our DFT code (216 atoms): 384 s on 32 vCPUs (AMD EPYC).", "r²SCAN single points of the bicrystal and the perfect crystal, in our DFT code, 3 runs (108 atoms): 196 to 655 s each on 32 vCPUs (AMD EPYC, Intel Xeon).", "search for the weakest cut, on the learned potential PET-MAD (108 atoms): 157 s on 16 vCPUs (AMD EPYC).", "r²SCAN relaxation and single point of the cleaved cell, in our DFT code, 2 runs (108 atoms): 485 to 534 s each on 32 vCPUs (AMD EPYC).", "PBEsol relaxation of the bulk, in our DFT code (6 atoms): 106 s on 16 vCPUs (AMD EPYC).", "PBEsol single points of the bicrystal and the perfect crystal, in our DFT code (108 atoms): 249 s on 16 vCPUs (AMD EPYC).", "PBEsol single point of the cleaved cell, in our DFT code (108 atoms): 197 s on 32 vCPUs (AMD EPYC).", "RPBE relaxation of the bulk, in our DFT code (6 atoms): 94 s on 16 vCPUs (AMD EPYC).", "RPBE single points of the bicrystal and the perfect crystal, in our DFT code (108 atoms): 266 s on 16 vCPUs (AMD EPYC).", "RPBE single point of the cleaved cell, in our DFT code (108 atoms): 232 s on 32 vCPUs (AMD EPYC)."]}